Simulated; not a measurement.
{"material": "amorphous Si₆₁La₂₃Al₁₆ oxide", "family": "silicate, aluminate and oxynitride glasses", "design": {"Al": 16, "Mg": 0, "Sr": 0, "La": 23, "Y": 0, "Sc": 0, "Ta": 0, "Ti": 0, "nitrogen": 0}, "nominal_atomic_percent": {"Si": 21.75, "La": 8.2, "Al": 5.7, "O": 64.35}, "method": "One small cell of this glass, which a learned potential quenched from the melt. r²SCAN in the DFT code relaxed the atoms without spin, in a cell whose volume the potential had set, and HSE06 was run on the result. A gap lies between a cell's highest filled and lowest empty levels at Γ, so tail and defect states count. The formation energy is from the elements' crystals and O₂ and N₂ molecules, with no correction. The quench is many orders of magnitude faster than any real melt's, and the glass has no hydrogen or pores, so a deposited film may be denser or lighter. This composition may crystallise or unmix when it is really melted.", "check_against_measurements": "None of these values has been checked against measurements.", "atoms_in_the_cell": {"Al": 4, "La": 6, "O": 51, "Si": 18}, "shows_crystalline_order": false, "formation_energy_ev_per_atom": -3.133, "r2scan_gap_ev": 4.291, "hse06_gap_ev": 5.799, "relaxation": {"converged": true, "steps": 7, "energy_change_ev": -0.129, "largest_force_left_ev_per_angstrom": 0.023}, "structure_from_the_learned_potential": {"cubic_cell_side_angstrom": 10.523, "positions_angstrom": {"Al": [[5.678, 1.017, 5.34], [1.556, 1.201, 10.21], [9.115, 8.139, 6.798], [2.432, 1.343, 5.459]], "La": [[4.422, 10.322, 8.266], [5.078, 5.938, 7.787], [8.923, 0.776, 0.028], [7.751, 3.082, 6.852], [1.441, 4.965, 6.347], [9.252, 8.851, 3.06]], "O": [[8.617, 1.182, 8.092], [7.933, 8.996, 7.726], [9.059, 6.632, 9.982], [5.454, 2.818, 5.712], [4.886, 3.727, 8.786], [5.715, 10.514, 3.916], [0.337, 4.93, 9.03], [0.632, 0.141, 9.116], [6.667, 7.811, 10.046], [8.401, 7.699, 5.195], [4.628, 3.104, 0.885], [8.271, 4.569, 8.502], [5.071, 6.929, 1.353], [4.203, 8.663, 9.889], [2.265, 6.544, 2.947], [0.865, 4.955, 1.187], [4.539, 3.702, 3.463], [2.746, 3.085, 5.387], [1.196, 0.475, 1.255], [9.844, 3.778, 5.804], [0.466, 4.897, 3.806], [6.734, 0.133, 9.433], [3.209, 1.662, 9.683], [10.347, 9.359, 6.703], [8.369, 5.248, 4.206], [4.431, 8.163, 6.984], [7.512, 1.622, 4.821], [1.523, 9.108, 3.091], [1.676, 1.02, 3.919], [6.389, 0.473, 6.887], [2.63, 4.178, 9.975], [3.565, 0.176, 2.275], [2.508, 6.543, 7.605], [10.288, 7.051, 2.412], [6.839, 5.747, 6.295], [1.31, 1.067, 6.763], [2.205, 9.254, 7.586], [8.608, 0.576, 2.476], [0.515, 2.635, 10.348], [7.703, 7.124, 1.748], [6.305, 6.734, 3.832], [4.042, 8.474, 3.495], [9.748, 6.598, 7.403], [6.675, 2.332, 2.375], [6.38, 4.815, 1.938], [5.692, 9.375, 1.554], [2.231, 7.712, 5.304], [9.153, 2.981, 3.263], [4.044, 5.13, 5.833], [3.966, 0.616, 5.904], [8.897, 9.056, 0.572]], "Si": [[7.956, 1.835, 3.285], [2.544, 7.95, 3.703], [0.86, 10.257, 7.527], [4.785, 9.791, 2.857], [5.525, 3.464, 2.181], [1.044, 4.174, 10.31], [9.403, 5.676, 8.714], [7.446, 6.365, 4.953], [4.247, 3.717, 5.085], [0.826, 5.879, 2.502], [6.315, 6.381, 2.249], [2.843, 7.929, 6.838], [1.977, 0.14, 2.628], [3.922, 3.169, 9.938], [7.494, 10.515, 7.993], [5.327, 8.255, 0.406], [8.136, 7.675, 0.241], [9.577, 4.177, 4.257]]}}, "structure_relaxed_by_dft": {"cubic_cell_side_angstrom": 10.523, "positions_angstrom": {"Al": [[5.693, 0.995, 5.337], [1.535, 1.215, 10.22], [9.101, 8.152, 6.804], [2.43, 1.326, 5.454]], "La": [[4.392, 10.338, 8.258], [5.055, 5.96, 7.783], [8.844, 0.747, 0.015], [7.768, 3.06, 6.864], [1.511, 4.943, 6.275], [9.249, 8.888, 3.066]], "O": [[8.633, 1.146, 8.072], [7.898, 8.984, 7.727], [9.056, 6.646, 9.952], [5.482, 2.817, 5.681], [4.865, 3.712, 8.76], [5.774, 10.461, 3.932], [0.356, 4.963, 9.035], [0.623, 0.143, 9.124], [6.672, 7.824, 10.052], [8.404, 7.731, 5.179], [4.64, 3.088, 0.862], [8.317, 4.547, 8.494], [5.086, 6.92, 1.342], [4.215, 8.675, 9.902], [2.258, 6.532, 2.965], [0.841, 4.998, 1.177], [4.517, 3.681, 3.442], [2.768, 3.071, 5.377], [1.224, 0.493, 1.27], [9.859, 3.737, 5.781], [0.45, 4.889, 3.797], [6.766, 0.125, 9.449], [3.189, 1.665, 9.682], [10.314, 9.394, 6.703], [8.358, 5.245, 4.262], [4.419, 8.178, 6.974], [7.547, 1.59, 4.82], [1.54, 9.112, 3.088], [1.631, 1.012, 3.933], [6.355, 0.491, 6.925], [2.648, 4.206, 10.001], [3.591, 0.205, 2.352], [2.525, 6.527, 7.566], [10.278, 7.062, 2.478], [6.844, 5.814, 6.334], [1.35, 1.071, 6.793], [2.185, 9.241, 7.577], [8.608, 0.601, 2.448], [0.525, 2.67, 10.352], [7.709, 7.08, 1.737], [6.311, 6.722, 3.832], [4.048, 8.465, 3.499], [9.735, 6.606, 7.389], [6.643, 2.302, 2.392], [6.381, 4.789, 1.953], [5.696, 9.374, 1.566], [2.215, 7.727, 5.3], [9.108, 3.007, 3.233], [4.038, 5.125, 5.793], [3.972, 0.608, 5.863], [8.887, 9.035, 0.61]], "Si": [[7.948, 1.832, 3.283], [2.546, 7.953, 3.702], [0.853, 10.265, 7.536], [4.81, 9.784, 2.879], [5.508, 3.445, 2.173], [1.059, 4.203, 10.307], [9.421, 5.682, 8.695], [7.446, 6.391, 4.972], [4.269, 3.698, 5.069], [0.816, 5.893, 2.517], [6.317, 6.361, 2.248], [2.836, 7.935, 6.831], [1.992, 0.154, 2.645], [3.913, 3.166, 9.924], [7.483, 10.512, 7.986], [5.333, 8.266, 0.412], [8.128, 7.656, 0.242], [9.559, 4.168, 4.254]]}}, "run_times": ["a learned potential's quench at 7 K/ps in LAMMPS, 4 melts to a run, 4 runs (401 atoms): 3,659 to 3,731 s each on 4 vCPUs (AMD EPYC).", "a learned potential's quench of 6 small cells in LAMMPS (81 atoms): 297 s on 4 vCPUs (AMD EPYC).", "r²SCAN relaxation, 6 runs (79 to 81 atoms): 24 to 92 s each on 16 vCPUs (AMD EPYC, Intel Xeon).", "r²SCAN single point, 6 runs (79 to 81 atoms): 6 to 9 s each on 16 vCPUs (AMD EPYC).", "HSE06 single point, 6 runs (79 to 81 atoms): 12 to 23 s each on 16 vCPUs (AMD EPYC)."]}